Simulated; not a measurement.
{"formula": "Sr3In2(SeO3)6", "space_group": "R-3c", "property": "Bader charges", "method": {"name": "r²SCAN, with Bader's analysis of the density", "program": "our DFT code", "known_error": "In our tests on over 100 crystals, our DFT code's and VASP's mean charges of an element differed by 0.01 e in the median, and by about 0.3 e at most, in perchlorates, where our DFT code's match a calculation with all the electrons."}, "notes": ["A Bader charge is not an oxidation state: in a salt it's usually smaller, and in an alloy it also counts how the atoms share the space.", "Our own script averages the atoms' charges, and gives any maximum of the density on a bond between two like atoms of a non-metal or metalloid to those atoms.", "The remaining notes are on the crystal's structure and ground state.", "The gap in r²SCAN is typically 20 to 30% too narrow, by our tests."], "values": {"mean_charges_e": {"Sr": 1.71, "In": 2.05, "Se": 2.05, "O": -1.19}, "mean_basin_volumes_Å3": {"Sr": 17.3, "In": 11.5, "Se": 17.0, "O": 15.8}}, "structure": {"cell": {"a": 8.906, "c": 41.108}, "sites": [["Sr", "18e", 0.4134, 0, 0.25], ["In", "6a", 0, 0, 0.25], ["In", "6b", 0, 0, 0], ["Se", "36f", 0.0075, 0.2927, 0.803], ["O", "36f", 0.0526, 0.2112, 0.0321], ["O", "36f", 0.0669, 0.2429, 0.3903], ["O", "36f", 0.1013, 0.2236, 0.2179]], "relaxed_in": "r²SCAN", "starting_structure": "a guess, made by putting other elements into another crystal's structure, and relaxing or resizing it with learned potentials"}, "ground_state": {"method": "r²SCAN", "program": "our DFT code", "energy_above_hull_meV_per_atom": 0, "magnetic_order": "none"}, "run_times": {"this_property": ["Our DFT code, r²SCAN single point with Bader charges (58 atoms, 49 k-points): 34 s on 16 vCPUs (Intel Xeon)."]}}